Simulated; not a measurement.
{"formula": "Ti4AgSi4", "space_group": "C2/m", "property": "orbital make-up of the electronic states", "method": {"name": "r²SCAN, with Löwdin's projections of the states", "program": "our DFT code", "known_error": "In our tests on 61 crystals, our DFT code and VASP agreed within 0.05 eV on a centre and 1 point on a share nine times in ten, but another choice of orbitals often changes a share by 10 to 60% of itself, and typically moves a centre by 0.1 eV, or by 0.3 for an early metal's d and 0.7 for a metal's p."}, "notes": ["Our DFT code projects the states on free atoms' orbitals, made orthogonal by Löwdin's method, and our own script averages over energy, so counts and shares are approximate.", "A shell's centre is the mean energy of the middle 80% of its filled states, over all its element's atoms, and its marks are the means around their 10% and 90% points. Its count includes its share of the bonds, so a formally empty shell has one too.", "Energies are from the Fermi level, and states are counted down to −12 eV, or −17 for Ti 3d and Si 3p. A shell may have gaps between its marks, so its centre is a mean and needn't be a level. Weight in a distant band can pull a mark far out, and the centre too.", "Densities of states are of both spins, and are converged to about 5%, except beside narrow peaks and in dips. Those at the Fermi level are averaged over about 0.1 eV, so beside a steep edge they take in its tail.", "The rest of the states lies in shells that aren't named, such as most elements' outer s, or in no orbital, as between the atoms. Most metals' empty p shells aren't projected on, so their neighbours' counts and shares take in part of that weight."], "structure": {"cell": {"a": 9.29, "b": 3.723, "c": 8.54, "beta": 111.73}, "sites": [["Ti", "4i", 0.0987, 0, 0.3836], ["Ti", "4i", 0.2448, 0, 0.8329], ["Ag", "2a", 0, 0, 0], ["Si", "4i", 0.3743, 0, 0.3909], ["Si", "4i", 0.454, 0, 0.1618]], "relaxed_in": "r²SCAN", "starting_structure": "a guess, made by putting other elements into a known structure and scaling its cell"}, "values": {"filled_shells": {"Ti 3d": {"electrons_per_atom": 3.0, "centre_eV": -1.75, "lower_mark_eV": -5.3, "upper_mark_eV": -0.3}, "Ag 4d": {"electrons_per_atom": 9.6, "centre_eV": -6.2, "lower_mark_eV": -7.4, "upper_mark_eV": -4.4}, "Si 3p": {"electrons_per_atom": 3.1, "centre_eV": -3.82, "lower_mark_eV": -7.8, "upper_mark_eV": -1.5}}, "states_at_the_fermi_level_per_eV_per_atom": 0.47, "mean_states_per_eV_per_atom_in_ranges_from_the_fermi_level": {"−1.5 to 0 eV": 0.63, "−0.3 to 0 eV": 0.55, "0 to 0.3 eV": 0.38, "0 to 1.5 eV": 0.64}, "shares_at_the_fermi_level_percent": {"Ti 3d": 83, "Si 3p": 8, "Ag 4d": 2, "the rest": 7}, "states_at_the_fermi_level_per_eV_per_atom_of_its_element": {"Ti 3d": 0.88, "Ag 4d": 0.078, "Si 3p": 0.081}}, "ground_state": {"method": "r²SCAN", "program": "our DFT code", "energy_above_hull_meV_per_atom": 125, "magnetic_order": "none"}, "notes_on_the_results": {"notes": ["Within 1.5 eV of the Fermi level the density of states, per eV and atom and averaged over about 0.1 eV, is highest (1.15) at the upper end of that range. Within 1.5 eV of the Fermi level it is lowest (0.29) at +0.30 eV."]}, "run_times": {"this_property": ["Our DFT code, r²SCAN single point with density of states (9 atoms, 11×11×11 k-mesh, 20×20×20 k-mesh for the density of states): 79 s on 16 vCPUs (AMD EPYC)."]}}